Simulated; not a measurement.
{"formula": "AlTa6C3S6", "space_group": "C2/m", "property": "orbital make-up of the electronic states", "method": {"name": "r²SCAN, with Löwdin's projections of the states", "program": "our DFT code", "known_error": "In our tests on 61 crystals, our DFT code and VASP agreed within 0.05 eV on a centre and 1 point on a share nine times in ten, but another choice of orbitals often changes a share by 10 to 60% of itself, and typically moves a centre by 0.1 eV, or by 0.3 for an early metal's d and 0.7 for a metal's p."}, "notes": ["Our DFT code projects the states on free atoms' orbitals, made orthogonal by Löwdin's method, and our own script averages over energy, so counts and shares are approximate.", "A shell's centre is the mean energy of the middle 80% of its filled states, over all its element's atoms, and its marks are the means around their 10% and 90% points. Its count includes its share of the bonds, so a formally empty shell has one too.", "Energies are from the Fermi level, and states are counted down to −17 eV. A shell may have gaps between its marks, so its centre is a mean and needn't be a level. Weight in a distant band can pull a mark far out, and the centre too.", "Densities of states are of both spins, and are converged to about 5%, except beside narrow peaks and in dips. Those at the Fermi level are averaged over about 0.1 eV, so beside a steep edge they take in its tail.", "The rest of the states lies in shells that aren't named, such as most elements' outer s, or in no orbital, as between the atoms. Most metals' empty p shells aren't projected on, so their neighbours' counts and shares take in part of that weight.", "These states are calculated without spin–orbit coupling, which would split Ta 5d."], "structure": {"cell": {"a": 5.757, "b": 9.972, "c": 8.714, "beta": 102.9}, "sites": [["Al", "2a", 0, 0, 0], ["Ta", "4i", 0.1207, 0, 0.373], ["Ta", "8j", 0.1231, 0.3345, 0.3675], ["C", "2d", 0, 0.5, 0.5], ["C", "4h", 0, 0.1711, 0.5], ["S", "4i", 0.275, 0, 0.8291], ["S", "8j", 0.2221, 0.1653, 0.1737]], "relaxed_in": "r²SCAN", "starting_structure": "a guess, made by putting other elements into another crystal's structure, and relaxing or resizing it with learned potentials"}, "values": {"filled_shells": {"Al 3p": {"electrons_per_atom": 1.7, "centre_eV": null, "lower_mark_eV": null, "upper_mark_eV": -3.9}, "Ta 5d": {"electrons_per_atom": 3.8, "centre_eV": null, "lower_mark_eV": null, "upper_mark_eV": -0.9}, "C 2p": {"electrons_per_atom": 3.3, "centre_eV": -5.25, "lower_mark_eV": -7.3, "upper_mark_eV": -3.0}, "S 3p": {"electrons_per_atom": 4.6, "centre_eV": -4.58, "lower_mark_eV": -7.2, "upper_mark_eV": -2.3}}, "states_at_the_fermi_level_per_eV_per_atom": 0.25, "mean_states_per_eV_per_atom_in_ranges_from_the_fermi_level": {"−1.5 to 0 eV": 0.23, "−0.3 to 0 eV": 0.25, "0 to 0.3 eV": 0.22, "0 to 1.5 eV": 0.25}, "shares_at_the_fermi_level_percent": {"Ta 5d": 71, "S 3p": 15, "C 2p": 4, "Al 3p": 1, "the rest": 9}, "states_at_the_fermi_level_per_eV_per_atom_of_its_element": {"Al 3p": 0.039, "Ta 5d": 0.47, "C 2p": 0.052, "S 3p": 0.098}}, "ground_state": {"method": "r²SCAN", "program": "our DFT code", "energy_above_hull_meV_per_atom": 23, "magnetic_order": "none"}, "notes_on_the_results": {"notes": ["Part of Al 3p lies far down, among the s bands, which pull its lower mark down to −15.0 eV, and can pull its centre too, which comes out at −9.45 eV, so neither is given as a value.", "Part of Ta 5d lies far down, among the s bands, which pull its lower mark down to −10.6 eV, and can pull its centre too, which comes out at −4.51 eV, so neither is given as a value.", "Within 1.5 eV of the Fermi level the density of states, per eV and atom and averaged over about 0.1 eV, is highest (0.36) at the upper end of that range. Within 1.5 eV of the Fermi level it is lowest (0.15) at −0.90 eV."]}, "run_times": {"this_property": ["Our DFT code, r²SCAN single point with density of states (16 atoms, 245 k-points, 1,568-point k-mesh for the density of states): 45 s on 16 vCPUs (AMD EPYC)."]}}